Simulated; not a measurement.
{"series": "O replaced by 2 F, on bare α-quartz SiO₂(0001), closed by siloxane bridges", "what_changes": "the coverage", "about": "These values are gathered from the members' own records, and the series may have further members that aren't given here. A pair of members is compared in the methods that have both. The methods disagree on it if two put it in opposite orders, each by more than any stated margin, and it's otherwise too close to tell if one is within that margin. Signs are counted likewise. A percentage is null where the mean size is within the margin. Agreement between methods doesn't show that they're right.", "quantities": [{"quantity": "the mean energy of O(surface) + 2 HF(g) → 2 F(surface) + H₂O(g), in eV", "methods_and_checks": ["r²SCAN+rVV10, on the lowest structures that a search on learned potentials and DFT's relaxations found. A mean or a change counts from the starting surface. RPBE, rev-vdW-DF2 and HSE06 are single points on the r²SCAN+rVV10 structures and lattice, and of those only rev-vdW-DF2 has dispersion. The cell keeps the untreated lattice, so a modified layer can be strained. Energies have no zero-point, thermal or spin–orbit terms, and none is a barrier. These values haven't been checked against measurements."], "members": [{"member": "0.7 per nm², or 1/7 for each (1×1) cell of the unreconstructed face", "note": "Back bonds broken in the cell, besides those of the atoms that were exchanged: 0. Added atoms that lie beneath a neighbour: 0. Added atoms that lie within the surface, under atoms that they aren't bonded to: 1. Atoms other than H, N, O, S and halogens that lie over 1.2 Å from the starting places that they best match: 1 Si (up to 1.4 Å).", "r²SCAN+rVV10": -1.82, "RPBE": -1.78, "rev-vdW-DF2": -1.73, "HSE06": -1.73}, {"member": "1.4 per nm², or 2/7 for each (1×1) cell of the unreconstructed face", "note": "Back bonds broken in the cell, besides those of the atoms that were exchanged: 0. Added atoms that lie beneath a neighbour: 0. Added atoms that lie within the surface, under atoms that they aren't bonded to: 2. Atoms other than H, N, O, S and halogens that lie over 1.2 Å from the starting places that they best match: 2 Si (up to 1.4 Å).", "r²SCAN+rVV10": -1.79, "RPBE": -1.76, "rev-vdW-DF2": -1.7, "HSE06": -1.7}, {"member": "2.8 per nm², or 4/7 for each (1×1) cell of the unreconstructed face", "note": "Back bonds broken in the cell, besides those of the atoms that were exchanged: 0. Added atoms that lie beneath a neighbour: 0. Added atoms that lie within the surface, under atoms that they aren't bonded to: 4. Atoms other than H, N, O, S and halogens that lie over 1.2 Å from the starting places that they best match: 4 Si (up to 1.4 Å).", "r²SCAN+rVV10": -1.66, "RPBE": -1.63, "rev-vdW-DF2": -1.57, "HSE06": -1.58}, {"member": "3.5 per nm², or 5/7 for each (1×1) cell of the unreconstructed face", "note": "Back bonds broken in the cell, besides those of the atoms that were exchanged: 12. Added atoms that lie beneath a neighbour: 0. Atoms other than H, N, O, S and halogens that lie over 1.2 Å from the starting places that they best match: 12 Si (up to 3.1 Å; 1 lifted by over 1.5 Å, and at most 1.8). With so many moved, another matching of the atoms could give far fewer broken and new bonds. New bonds among the surface's own atoms: 12 Si–O.", "r²SCAN+rVV10": -1.66, "RPBE": -1.57, "rev-vdW-DF2": -1.59, "HSE06": -1.51}, {"member": "4.9 per nm², or 1 for each (1×1) cell of the unreconstructed face", "note": "Back bonds broken in the cell, besides those of the atoms that were exchanged: 14. Added atoms that lie beneath a neighbour: 0. Atoms other than H, N, O, S and halogens that lie over 1.2 Å from the starting places that they best match: 14 Si (up to 2.8 Å). With so many moved, another matching of the atoms could give far fewer broken and new bonds. New bonds among the surface's own atoms: 14 Si–O.", "r²SCAN+rVV10": -1.67, "RPBE": -1.46, "rev-vdW-DF2": -1.56, "HSE06": -1.46}, {"member": "7.0 per nm², or 10/7 for each (1×1) cell of the unreconstructed face", "note": "Back bonds broken in the cell, besides those of the atoms that were exchanged: 11. Added atoms that lie beneath a neighbour: 0. Atoms other than H, N, O, S and halogens that lie over 1.2 Å from the starting places that they best match: 14 Si (up to 2.8 Å; 3 lifted by over 1.5 Å, and at most 1.8). With so many moved, another matching of the atoms could give far fewer broken and new bonds. New bonds among the surface's own atoms: 11 Si–O.", "r²SCAN+rVV10": -1.41, "RPBE": -1.22, "rev-vdW-DF2": -1.3, "HSE06": -1.23}], "agreement": {"margin": 0.03, "all methods": {"on_each_member's_sign": {"agree": 6, "disagree": 0}, "on_each_pair's_order": {"agree": 11, "disagree": 0, "too_close_to_tell": 4}}, "RPBE against r²SCAN+rVV10": {"on_each_member's_sign": {"agree": 6, "disagree": 0}, "on_each_pair's_order": {"agree": 11, "disagree": 0, "too_close_to_tell": 4}, "mean_difference": 0.0983, "mean_absolute_difference_as_percent_of_the_mean_size": 5.9, "mean_absolute_difference_in_changes_between_members_as_percent_of_their_mean_size": 58.4}, "rev-vdW-DF2 against r²SCAN+rVV10": {"on_each_member's_sign": {"agree": 6, "disagree": 0}, "on_each_pair's_order": {"agree": 11, "disagree": 0, "too_close_to_tell": 4}, "mean_difference": 0.0933, "mean_absolute_difference_as_percent_of_the_mean_size": 5.6, "mean_absolute_difference_in_changes_between_members_as_percent_of_their_mean_size": 10.6}, "HSE06 against r²SCAN+rVV10": {"on_each_member's_sign": {"agree": 6, "disagree": 0}, "on_each_pair's_order": {"agree": 11, "disagree": 0, "too_close_to_tell": 4}, "mean_difference": 0.133, "mean_absolute_difference_as_percent_of_the_mean_size": 8.0, "mean_absolute_difference_in_changes_between_members_as_percent_of_their_mean_size": 40.0}}}, {"quantity": "the rise of the vacuum level over the slab's inside, in eV", "methods_and_checks": ["r²SCAN+rVV10, on the lowest structures that a search on learned potentials and DFT's relaxations found. A mean or a change counts from the starting surface. RPBE, rev-vdW-DF2 and HSE06 are single points on the r²SCAN+rVV10 structures and lattice, and of those only rev-vdW-DF2 has dispersion. The cell keeps the untreated lattice, so a modified layer can be strained. Energies have no zero-point, thermal or spin–orbit terms, and none is a barrier. These values haven't been checked against measurements. A rebuilt layer's shift of levels depends on the structure that its search ended in, which all the methods share. In 76 such layers a second search moved it by a mean 22% (0.24 eV) in r²SCAN+rVV10, and by up to 2 eV, with a change of sign. It moved 78 plain overlayers' shifts by a mean 4%, and seven of those by 0.05 to 0.5 eV."], "members": [{"member": "0.7 per nm², or 1/7 for each (1×1) cell of the unreconstructed face", "r²SCAN+rVV10": 0.06, "RPBE": 0.06, "rev-vdW-DF2": 0.05, "HSE06": 0.06}, {"member": "1.4 per nm², or 2/7 for each (1×1) cell of the unreconstructed face", "r²SCAN+rVV10": 0.14, "RPBE": 0.14, "rev-vdW-DF2": 0.13, "HSE06": 0.15}, {"member": "2.8 per nm², or 4/7 for each (1×1) cell of the unreconstructed face", "r²SCAN+rVV10": 0.36, "RPBE": 0.36, "rev-vdW-DF2": 0.34, "HSE06": 0.38}, {"member": "3.5 per nm², or 5/7 for each (1×1) cell of the unreconstructed face", "r²SCAN+rVV10": 0.49, "RPBE": 0.5, "rev-vdW-DF2": 0.48, "HSE06": 0.52}, {"member": "4.9 per nm², or 1 for each (1×1) cell of the unreconstructed face", "r²SCAN+rVV10": 0.56, "RPBE": 0.57, "rev-vdW-DF2": 0.54, "HSE06": 0.6}, {"member": "7.0 per nm², or 10/7 for each (1×1) cell of the unreconstructed face", "r²SCAN+rVV10": 0.62, "RPBE": 0.62, "rev-vdW-DF2": 0.58, "HSE06": 0.65}], "agreement": {"margin": 0.03, "all methods": {"on_each_member's_sign": {"agree": 6, "disagree": 0}, "on_each_pair's_order": {"agree": 15, "disagree": 0}}, "RPBE against r²SCAN+rVV10": {"on_each_member's_sign": {"agree": 6, "disagree": 0}, "on_each_pair's_order": {"agree": 15, "disagree": 0}, "mean_difference": 0.00333, "mean_absolute_difference_as_percent_of_the_mean_size": 0.9, "mean_absolute_difference_in_changes_between_members_as_percent_of_their_mean_size": 1.9}, "rev-vdW-DF2 against r²SCAN+rVV10": {"on_each_member's_sign": {"agree": 6, "disagree": 0}, "on_each_pair's_order": {"agree": 15, "disagree": 0}, "mean_difference": -0.0183, "mean_absolute_difference_as_percent_of_the_mean_size": 4.9, "mean_absolute_difference_in_changes_between_members_as_percent_of_their_mean_size": 4.5}, "HSE06 against r²SCAN+rVV10": {"on_each_member's_sign": {"agree": 6, "disagree": 0}, "on_each_pair's_order": {"agree": 15, "disagree": 0}, "mean_difference": 0.0217, "mean_absolute_difference_as_percent_of_the_mean_size": 5.8, "mean_absolute_difference_in_changes_between_members_as_percent_of_their_mean_size": 6.4}}}, {"quantity": "the energy to take off SiF₄(g), in eV"}]}